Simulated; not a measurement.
{"formula": "Ca6In5N", "space_group": "R-3c", "property": "plasma frequency and Fermi velocity", "method": {"name": "r²SCAN", "program": "The DFT code and BoltzTraP2 26.3.1", "known_error": "In our tests on 28 metals, its plasma frequencies missed the measured ones by 13% in the median and were mostly too high, most of all in the magnets Fe and FeSn, at 1.7 and 2.6 times the measured."}, "notes": ["BoltzTraP2 interpolated the bands from 290 irreducible k-points. The sums over the Fermi surface are at 300 K, without spin–orbit coupling. The plasma frequency is Drude's, unscreened. All electrons are taken to have one mean free path λ, which isn't calculated. Correlations that make electrons heavier are left out."], "values": {"plasma_frequency_eV": 2.04, "rms_fermi_velocity_1e5_m_per_s": 3.02, "resistivity_times_mean_free_path_1e-16_ohm_m2": 40.0, "lowest_plasma_frequency_eV": 1.8, "highest_plasma_frequency_eV": 2.44, "resistivity_times_mean_free_path_along_best_axis_1e-16_ohm_m2": 30.9, "resistivity_times_mean_free_path_along_worst_axis_1e-16_ohm_m2": 46.8}, "structure": {"cell": {"a": 7.516, "c": 40.639}, "sites": [["Ca", "36f", 0.0279, 0.4509, 0.2011], ["In", "12c", 0, 0, 0.1887], ["In", "18e", 0.7682, 0, 0.25], ["N", "6b", 0, 0, 0]], "relaxed_in": "r²SCAN", "starting_structure": "a guess, made by putting other elements into another crystal's structure, and relaxing or resizing it with learned potentials"}, "ground_state": {"method": "r²SCAN", "program": "dft", "energy_above_hull_meV_per_atom": 57, "magnetic_order": "none"}, "notes_on_the_results": {"notes": ["The plasma frequency is 1.80 eV in the ab plane and 2.44 along c, with a root mean square of 2.04. On their own k-mesh, these sums have 0.48 states per eV and atom at the Fermi level.", "The resistivity times λ is 46.8 × 10⁻¹⁶ Ω m² in the ab plane and 30.9 along c, with a harmonic mean of 40.0."]}, "run_times": {"this_property": ["r²SCAN single point with band energies, 7 runs (24 atoms, 81 k-points): from 7 s (bands at 16 k-points) to 2.6 min (bands at 320 k-points) on 16 vCPUs, summing to 7.1 min.", "BoltzTraP2, band interpolation and Boltzmann transport, 4 runs (24 atoms, 6 bands): from 2 s (16 irreducible k-points) to 3 s (98 irreducible k-points) on 4 vCPUs, summing to 9 s.", "Together these used 1.9 vCPU-hours."]}}